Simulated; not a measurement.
{"property": "nucleation of a metal on a surface: a small cluster, flat against heaped", "metal": "Co", "atoms": 3, "substrate": "monolayer 1T-PtSe₂", "series": ["Co clusters on monolayer 1T-PtSe₂, by the number of atoms", "Clusters of 3 atoms on monolayer 1T-PtSe₂, by the metal", "Clusters of 3 Co atoms, by the substrate"], "slab": "It's one free-standing layer. Its cell has 48 atoms.", "method": "Plane-wave PAW DFT, with a dipole correction, a 2×2 k-mesh and 0.03 eV of Gaussian smearing, from which the energies are extrapolated to none. r²SCAN+rVV10 (cutoff 570 eV) chose the structures. PBEsol (420 eV) and rev-vdW-DF2 (420 eV) relaxed those again wherever they give a value, with no wider search. Each of these has its own lattice constant. In the DFT code each final energy had a search for lower electronic states with collinear spins, which doesn't try every magnetic order. There is no spin–orbit, zero-point or thermal term, and no vibrations were calculated. The free atom is in each method's lowest state, which needn't be the real atom's.", "search": "The learned potentials PET-MAD-S v1.6.0 and PET-OMat-S v1.0.0 (with D3) and a third one relaxed 454 random, grown and altered starts, some of them as deep as the lone adatom, and any that split or came within 4.3 Å of its periodic image was dropped. r²SCAN+rVV10 at 450 eV on a 1×1 k-mesh shifted off Γ began to relax 25 of their low structures, and went on with 9, of which 4 had the full settings. A potential also chose some of the relaxations' steps, but every structure here ends on DFT's own forces (at most 0.06 eV/Å, or 0.08 in the other relaxed methods). The lone adatom was relaxed from a structure that another search had found. The lone adatom was relaxed from a structure that another search had found.", "definitions": "A cluster is heaped if an atom sits on top of others, or stands over 1.2 Å above one and clearly further from the slab, so an upright one counts. Any other is called flat, and can be tilted, puckered or even three-dimensional. Either may be a saddle. One under which a bond of the slab has parted counts apart, as reacted. Reactions, alloying and defects weren't searched for. But for their difference, the energies are of the lower of flat and heaped, and a positive binding is a gain.", "known_errors": "This method missed our own marks against measurements. In r²SCAN+rVV10, dimers' binding on metals had a median error of 47% (0.09 eV; always guessing the measured median gives 34%), too strong in 6 of 14, with the right sign in 10 of 11 changes over 0.1 eV. Lone atoms' binding, nearly all on metals, had a median error of 26% (0.53 eV; always guessing the measured median gives 15%), too strong in 21 of 26, with the right sign in 48 of 62 changes over 0.1 eV. Whether the flat cluster of six is the lower gave the observed wetting in 50 of 59 pairs, and wrongly said 'wets' in 9 and 'does not wet' in 0, while guessing that metals alone are wetted gets 50. No nitride, silica or passivated face was among these. A search of twice the effort from another seed, on 25 random pairs of this sort, ended over 0.1 eV lower for 8 of 129 structures and as much higher for 1 (by at most 1.2 eV, or 11% of that one's binding against free atoms). It found 6 forms that the first hadn't, and missed 3. With a denser mesh (and a metal one layer thicker) or a wider sheet, the binding per atom of 12 clusters of four against free atoms moved by at most 0.09 eV (2%). Heaped less flat moved by at most 0.11 eV (10% of its mean size), but for one case whose new search missed the lowest heap, by 2.0 eV.", "doubts": ["Some of these results are doubtful; see the notes after them."], "energies_eV": {"heaped less flat, for the whole cluster (positive if flat is lower)": {"r²SCAN+rVV10": 0.44}, "binding per atom, against lone adatoms": {"r²SCAN+rVV10": 0.21}, "binding of the last atom, against a lone adatom": {"r²SCAN+rVV10": 0.79}, "energy per atom over the bulk metal": {"r²SCAN+rVV10": 2.16}, "binding per atom, against free atoms": {"r²SCAN+rVV10": 2.74}}, "changes_of_form": ["In PBEsol the flat cluster reacted with the surface.", "In rev-vdW-DF2 the flat cluster reacted with the surface."], "reacted_over_the_lowest_intact_in_r²SCAN+rVV10_eV": -3.78, "structures_in_r²SCAN+rVV10": {"surface_cell_ang": [[14.74, 0.0], [7.37, 12.76]], "flat": {"shape": "planar", "raised_atoms": 0, "distances_between_neighbours_ang": [2.37, 2.4, 2.4], "each_atom's_nearest_in_the_slab_ang": ["Se 2.27, Se 2.42, Pt 2.55", "Se 2.27, Se 2.36, Pt 2.53", "Se 2.36, Se 2.41"], "heights_over_the_clean_slab's_highest_atom_but_H_ang": [1.05, 1.18, 1.59], "largest_move_of_a_slab_atom_but_H_ang": 0.81, "bader_charge_e": 1.26, "atoms'_Hirshfeld_moments_muB": [1.9, 1.9, 2.1], "moment_of_the_cell_muB": 5.0, "highest_filled_and_lowest_empty_level_on_the_mesh_from_the_vacuum_eV": [-4.68, -4.5], "binding_within_the_cluster_lifted_off_and_frozen_eV": 4.31, "binding_of_that_frozen_cluster_to_the_slab_eV": 3.9, "distance_to_its_periodic_image_ang": 12.4, "atoms_from_its_middle_ang": ["Co 1.05 0.86 -0.22", "Co -1.28 0.47 -0.09", "Co 0.24 -1.34 0.31"], "nearest_slab_atoms_ang": ["Se -0.38 2.56 -0.73", "Se -1.89 -1.61 -0.78", "Se 2.02 -1.13 -1.21", "Pt -1.85 1.22 -2.45", "Pt 1.95 0.98 -2.60", "Pt 0.02 -2.18 -2.42", "Se 3.76 2.07 -1.30", "Se -3.76 2.19 -1.22"]}, "heaped": {"shape": "planar", "raised_atoms": 1, "distances_between_neighbours_ang": [2.28, 2.29, 2.46], "each_atom's_nearest_in_the_slab_ang": ["Se 3.76", "Se 2.44, Se 2.46, Se 2.49, Pt 2.72", "Se 2.36, Se 2.36"], "heights_over_the_clean_slab's_highest_atom_but_H_ang": [3.27, 1.3, 1.45], "largest_move_of_a_slab_atom_but_H_ang": 0.12, "bader_charge_e": 0.8, "atoms'_Hirshfeld_moments_muB": [2.2, 1.8, 1.9], "moment_of_the_cell_muB": 5.5, "work_function_eV": 4.2, "binding_within_the_cluster_lifted_off_and_frozen_eV": 4.35, "binding_of_that_frozen_cluster_to_the_slab_eV": 3.42, "distance_to_its_periodic_image_ang": 12.4, "atoms_from_its_middle_ang": ["Co -0.09 0.20 1.26", "Co 0.88 0.80 -0.71", "Co -0.79 -1.00 -0.55"], "nearest_slab_atoms_ang": ["Se 1.04 -1.28 -2.01", "Se -2.70 -1.24 -1.93", "Se -0.86 1.91 -2.00", "Se 2.77 1.86 -1.92", "Pt 0.98 0.82 -3.43", "Pt -0.86 -2.36 -3.31"]}, "reacted": {"shape": "planar", "distances_between_neighbours_ang": [2.33, 2.42], "each_atom's_nearest_in_the_slab_ang": ["Se 2.29, Se 2.43, Se 2.44, Pt 2.60", "Pt 2.49, Pt 2.52, Pt 2.52, Se 2.53, Se 2.53, Se 2.54", "Se 2.31, Se 2.44, Se 2.47, Pt 2.62"], "heights_over_the_clean_slab's_highest_atom_but_H_ang": [-0.41, -1.03, -0.36], "slab_bonds_parted": {"Pt–Se": 6}, "largest_move_of_a_slab_atom_but_H_ang": 1.65, "bader_charge_e": 2.13, "atoms'_Hirshfeld_moments_muB": [-2.2, 2.2, 2.3], "moment_of_the_cell_muB": 3.0, "highest_filled_and_lowest_empty_level_on_the_mesh_from_the_vacuum_eV": [-5.62, -4.89], "distance_to_its_periodic_image_ang": 10.7, "atoms_from_its_middle_ang": ["Co 0.74 -1.96 0.19", "Co 0.57 0.38 -0.43", "Co -1.31 1.58 0.24"], "nearest_slab_atoms_ang": ["Se 0.79 -4.13 0.92", "Se -3.18 2.75 0.91", "Se -1.19 -0.73 1.00", "Se 2.64 -0.53 0.71", "Se 0.89 2.61 0.73", "Pt -0.88 1.13 -2.31", "Pt 0.52 -1.29 -2.31", "Pt 2.75 1.60 -0.78", "Se 1.46 0.87 -2.88", "Se 2.58 -2.77 -2.14", "Se -1.29 -2.85 -2.05", "Se -1.11 3.65 -2.15", "Se -3.12 0.32 -2.05"]}}, "lone_adatom": {"binding_against_the_free_atom_eV": {"r²SCAN+rVV10": 2.53}, "in_r²SCAN+rVV10": {"each_atom's_nearest_in_the_slab_ang": ["Se 2.31, Se 2.45, Se 2.46, Pt 2.48"], "heights_over_the_clean_slab's_highest_atom_but_H_ang": [0.85], "largest_move_of_a_slab_atom_but_H_ang": 0.62, "bader_charge_e": 0.62, "atoms'_Hirshfeld_moments_muB": [2.1], "moment_of_the_cell_muB": 3.0, "highest_filled_and_lowest_empty_level_on_the_mesh_from_the_vacuum_eV": [-4.87, -4.55]}}, "free_atom's_unpaired_electrons": {"r²SCAN+rVV10": 3.0, "PBEsol": 3.0, "rev-vdW-DF2": 3.0, "HSE06+D3(BJ)": 3.0}, "bulk_metal_cohesive_energy_eV": {"r²SCAN+rVV10": 4.89, "PBEsol": 5.82, "rev-vdW-DF2": 5.17}, "fcc_Co_over_the_hcp_that_is_the_reference_eV": {"r²SCAN+rVV10": -0.04, "PBEsol": 0.02, "rev-vdW-DF2": 0.02}, "clean_slab_in_r²SCAN+rVV10": {"band_edges_from_the_vacuum_on_a_3x3_mesh_through_Gamma_eV": [-5.95, -4.36]}, "other_runs": "Those of the lone adatom, the clean slab and the other references are in this pair's record of two atoms, and each smaller cluster's in its own.", "notes_on_the_results": {"doubts": ["With 2 and 3 Co a reacted structure lies lower in r²SCAN+rVV10, so the intact ones that the energies use are only metastable."]}, "run_times": ["relaxations with a learned potential, and not DFT, 4 runs (51 atoms): 1 to 13 s each on one shared H100.", "search for a cluster's structures on the learned potential PET-MAD-S v1.6.0 (51 atoms): 338 s on 8 vCPUs (Intel Xeon).", "search for a cluster's structures on the learned potential PET-OMat-S v1.0.0 (51 atoms): 274 s on 8 vCPUs (Intel Xeon).", "r²SCAN+rVV10 points of a first look at a cluster, in the DFT code, 12 runs (51 atoms): 190 to 1,895 s each on 8 vCPUs (AMD EPYC, Intel Xeon).", "r²SCAN+rVV10 points of a first look at a cluster (first steps chosen on PET-MAD-S v1.6.0, corrected to them), in the DFT code, 3 runs (51 atoms): 241 to 504 s each on 8 vCPUs (AMD EPYC, AMD EPYC 9755, Intel Xeon).", "r²SCAN+rVV10 points of a first look at a cluster (first steps chosen on PET-OMat-S v1.0.0, corrected to them), in the DFT code, 4 runs (51 atoms): 333 to 924 s each on 8 vCPUs (AMD EPYC, Intel Xeon).", "r²SCAN+rVV10 points that relax a cluster (first steps chosen on PET-MAD-S v1.6.0, corrected to them), in the DFT code, 2 runs (51 atoms): 476 to 1,507 s each on 8 vCPUs (AMD EPYC).", "r²SCAN+rVV10 points that relax a cluster (first steps chosen on PET-OMat-S v1.0.0, corrected to them), in the DFT code (51 atoms): 1,073 s on 8 vCPUs (Intel Xeon).", "r²SCAN+rVV10 points that relax a cluster, in the DFT code, 4 runs (51 atoms): 806 to 2,095 s each on 8 vCPUs (AMD EPYC, Intel Xeon).", "r²SCAN+rVV10 points that relax a cluster, with the search for lower states, in the DFT code, 2 runs (51 atoms): 2,762 to 3,484 s each on 16 vCPUs (AMD EPYC, AMD EPYC 9755).", "r²SCAN+rVV10 points that relax a cluster, with the search for lower states (first steps chosen on PET-OMat-S v1.0.0, corrected to them), in the DFT code (51 atoms): 4,308 s on 16 vCPUs (Intel Xeon 6975P-C).", "r²SCAN+rVV10 points that relax a cluster, with the search for lower states (first steps chosen on PET-MAD-S v1.6.0, corrected to them), in the DFT code (51 atoms): 7,313 s on 16 vCPUs (Intel Xeon).", "search for a cluster's structures at the lone adatom's depth, on the learned potential PET-MAD-S v1.6.0 (51 atoms): 141 s on 16 vCPUs (AMD EPYC).", "search for a cluster's structures at the lone adatom's depth, on the learned potential PET-OMat-S v1.0.0 (51 atoms): 53 s on 16 vCPUs (Intel Xeon).", "r²SCAN+rVV10 points of a first look at a cluster (first steps chosen on PET-MAD-S v1.6.0, corrected to them), in the DFT code, 3 runs (51 atoms): 21 to 28 s each on one H100.", "r²SCAN+rVV10 points of a first look at a cluster (first steps chosen on PET-OMat-S v1.0.0, corrected to them), in the DFT code, 3 runs (51 atoms): 25 to 32 s each on one H100.", "r²SCAN+rVV10 points that relax a cluster (first steps chosen on PET-MAD-S v1.6.0, corrected to them), in the DFT code (51 atoms): 54 s on one H100.", "r²SCAN+rVV10 points that relax a cluster (first steps chosen on PET-OMat-S v1.0.0, corrected to them), in the DFT code (51 atoms): 38 s on one H100.", "PBEsol points that relax a cluster, with the search for lower states (first steps chosen on PET-OMat-S v1.0.0, corrected to them), in the DFT code (51 atoms): 437 s on 16 vCPUs (AMD EPYC).", "rev-vdW-DF2 points that relax a cluster, with the search for lower states (first steps chosen on PET-OMat-S v1.0.0, corrected to them), in the DFT code (51 atoms): 799 s on 16 vCPUs (AMD EPYC 9R45).", "r²SCAN+rVV10 single points of a cluster lifted off its slab, with the search for lower states, in the DFT code, 2 runs (3 atoms): 729 to 1,188 s each on 8 vCPUs (AMD EPYC 9755).", "PBEsol points that relax a cluster, with the search for lower states, in the DFT code (51 atoms): 703 s on 16 vCPUs (Intel Xeon).", "rev-vdW-DF2 points that relax a cluster, with the search for lower states, in the DFT code (51 atoms): 1,110 s on 16 vCPUs (Intel Xeon)."]}